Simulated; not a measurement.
{"formula": "SiSe2", "space_group": "P2_1/c", "property": "orbital make-up of the electronic states", "method": {"name": "r²SCAN+rVV10, with Löwdin's projections of the states", "program": "our DFT code", "known_error": "In our tests on 61 crystals, our DFT code and VASP agreed within 0.05 eV on a centre and 1 point on a share nine times in ten, but another choice of orbitals often changes a share by 10 to 60% of itself, and typically moves a centre by 0.1 eV, or by 0.3 for an early metal's d and 0.7 for a metal's p."}, "notes": ["Our DFT code projects the states on free atoms' orbitals, made orthogonal by Löwdin's method, and our own script averages over energy, so counts and shares are approximate.", "A shell's centre is the mean energy of the middle 80% of its filled states, over all its element's atoms, and its marks are the means around their 10% and 90% points. Its count includes its share of the bonds, so a formally empty shell has one too.", "Energies are from the valence-band top, and states are counted down to −17 eV. A shell may have gaps between its marks, so its centre is a mean and needn't be a level. Weight in a distant band can pull a mark far out, and the centre too.", "The shares of the highest filled and the lowest empty state are means over any states that are degenerate with them. Those within 0.3 eV can differ, since a flatter band nearby can outweigh that state.", "These states are calculated without spin–orbit coupling, which would split Se 4p.", "The remaining notes are on the crystal's structure and ground state.", "A crystal with this formula and space group has been made, but this one began from another, predicted structure, and needn't have the same arrangement of atoms.", "The gap in r²SCAN+rVV10 is typically 20 to 30% too narrow, by our tests."], "caution": "Some of these results are doubtful; see the notes after them.", "structure": {"cell": {"a": 6.877, "b": 16.45, "c": 11.982, "beta": 90.69}, "sites": [["Si", "4e", 0.1616, 0.1543, 0.2789], ["Si", "4e", 0.1658, 0.5034, 0.2927], ["Si", "4e", 0.3355, 0.1507, 0.7227], ["Si", "4e", 0.336, 0.693, 0.2247], ["Se", "4e", 0.0888, 0.6707, 0.0996], ["Se", "4e", 0.1617, 0.0274, 0.2011], ["Se", "4e", 0.161, 0.2467, 0.1384], ["Se", "4e", 0.2236, 0.1119, 0.8938], ["Se", "4e", 0.281, 0.0347, 0.6219], ["Se", "4e", 0.3324, 0.6092, 0.3757], ["Se", "4e", 0.3379, 0.676, 0.7879], ["Se", "4e", 0.4177, 0.171, 0.3986]], "relaxed_in": "r²SCAN+rVV10", "starting_structure": "a guess, made by putting other elements into another crystal's structure, and relaxing or resizing it with learned potentials"}, "values": {"filled_shells": {"Si 3p": {"electrons_per_atom": 2.3, "centre_eV": null, "lower_mark_eV": null, "upper_mark_eV": -2.2}, "Se 4p": {"electrons_per_atom": 4.4, "centre_eV": -2.32, "lower_mark_eV": -5.9, "upper_mark_eV": -0.4}}, "shares_within_0.3_eV_of_the_valence_band_top_percent": {"Se 4p": 97, "Si 3p": 1, "the rest": 2}, "shares_within_0.3_eV_of_the_conduction_band_bottom_percent": {"Se 4p": 38, "Si 3p": 19, "the rest": 43}, "shares_of_the_highest_filled_state_percent": {"Se 4p": 97, "Si 3p": 1, "the rest": 2}, "shares_of_the_lowest_empty_state_percent": {"Se 4p": 31, "Si 3p": 22, "the rest": 47}}, "ground_state": {"method": "r²SCAN+rVV10", "program": "our DFT code", "energy_above_hull_meV_per_atom": 0, "magnetic_order": "none"}, "notes_on_the_results": {"notes": ["Part of Si 3p lies far down, among the s bands, which pull its lower mark down to −13.1 eV, and can pull its centre too, which comes out at −5.77 eV, so neither is given as a value.", "The rest of the states lies in shells that aren't named, such as most elements' outer s, or in no orbital, as between the atoms. At the conduction-band bottom it is so large that the named shells are a poor description."]}, "run_times": {"this_property": ["Our DFT code, r²SCAN+rVV10 single point with density of states (48 atoms, 36 k-points, 160-point k-mesh for the density of states): 9.9 min on 16 vCPUs (AMD EPYC)."]}}